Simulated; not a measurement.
{"formula": "Ba3YInS6", "space_group": "R-3c", "property": "lattice thermal conductivity", "of": {"temperature_K": 300}, "method": {"name": "the phonons' Boltzmann equation with three-phonon, four-phonon and isotope scattering, and wave-like tunnelling between branches, on forces from r²SCAN+rVV10", "program": "The DFT code, phono3py 4.13 and FourPhonon 1.3, with our own scripts for the force constants", "known_error": "In our test of r²SCAN near 300 K on 44 crystals that are bonded in three dimensions, it lay typically 13% above single crystals' measured values and 50% above polycrystals', and one in ten was off by a factor of 2."}, "notes": ["The crystal is taken as perfectly ordered, and any mixing of its elements on one kind of site, as in a solid solution, would usually lower the conductivity, and greatly if their masses differ widely.", "The conductivity is a mean over directions, for the perfect lattice as it is at 0 K, whether or not that survives to this temperature.", "The force constants were fitted to the forces in 64 randomly displaced supercells, with Born charges found by perturbation theory with r²SCAN.", "The strongest bonds set the cubic forces' share, which says little of a loosely held atom.", "The carriers' medians are weighted by the heat that each mode carries, and that of the free path needn't be the product of the other two. These medians follow whichever modes still carry the heat, so more scattering can raise them.", "Branches are counted from the lowest at each wavevector.", "The phonons' mesh has 375 wavevectors, and a listed mode's share of the heat is that of all its equivalent wavevectors together. The modes nearest Γ also stand for the longer waves that the mesh misses, so their shares, and those of the lowest frequencies, depend on the mesh.", "Tunnelling between branches is in the conductivity, and is left out of the shares of the heat and of the medians.", "Wavevectors q are in the reciprocal axes of the conventional cell.", "The remaining notes are on the crystal's structure and ground state.", "The gap in r²SCAN+rVV10 is typically 20 to 30% too narrow, by our tests."], "structure": {"cell": {"a": 12.099, "c": 13.781}, "sites": [["Ba", "18e", 0.3812, 0, 0.25], ["Y", "6a", 0, 0, 0.25], ["In", "6b", 0, 0, 0], ["S", "36f", 0.0277, 0.1836, 0.3826]], "relaxed_in": "r²SCAN+rVV10", "starting_structure": "a guess, made by putting other elements into another crystal's structure, and relaxing or resizing it with learned potentials"}, "values": {"conductivity_W_per_m_K": 2.0, "conductivity_by_axis_W_per_m_K": {"a": 1.8, "b": 1.8, "c": 2.5}, "isotopically_pure_conductivity_W_per_m_K": 2.0, "conductivity_in_100_nm_grains_W_per_m_K": 1.4, "conductivity_by_axis_within_one_100_nm_grain_W_per_m_K": {"a": 1.2, "b": 1.2, "c": 1.8}, "frequency_below_which_heat_is_carried_in_100_nm_grains_cm-1": {"50%": 49, "90%": 171}, "percent_of_heat_by_the_lowest_three_branches_in_100_nm_grains": 63, "lattice_thermal_diffusivity_mm2_per_s": 1.4, "isochoric_heat_capacity_MJ_per_m3_K": 1.47, "heat_carriers": {"median_free_path_nm": 35, "median_speed_km_per_s": 2.4, "median_lifetime_ps": 12, "percent_of_heat_capacity_that_carries_half_the_heat": 0.57}, "frequency_below_which_heat_is_carried_cm-1": {"50%": 36, "90%": 138}, "percent_of_heat_by_frequency_cm-1": {"0 to 25": 25, "25 to 50": 38, "50 to 75": 16, "75 to 100": 6, "100 to 125": 4, "125 to 150": 1, "150 to 175": 3, "175 to 200": 1, "200 to 225": 2, "over 225": 3}, "percent_of_heat_by_branch": {"1": 21, "2": 26, "3": 28, "4": 2, "5": 1, "6": 0, "7 to 66": 23}, "modes_that_carry_the_most_heat": [{"branch": 3, "at": "q = (1/5, 0, 0)", "equivalent_wavevectors": 6, "frequency_cm-1": 29, "speed_km_per_s": 4.4, "lifetime_ps": 29, "percent_of_heat": 7.0}, {"branch": 3, "at": "q = (0, 0, 1/5)", "equivalent_wavevectors": 2, "frequency_cm-1": 24, "speed_km_per_s": 4.9, "lifetime_ps": 52, "percent_of_heat": 4.0}, {"branch": 2, "at": "q = (1/5, 0, 0)", "equivalent_wavevectors": 6, "frequency_cm-1": 16, "speed_km_per_s": 2.5, "lifetime_ps": 50, "percent_of_heat": 4.0}, {"branch": 1, "at": "q = (1/5, 0, 0)", "equivalent_wavevectors": 6, "frequency_cm-1": 16, "speed_km_per_s": 2.4, "lifetime_ps": 49, "percent_of_heat": 3.6}, {"branch": 3, "at": "q = (1/5, 0, 1/5)", "equivalent_wavevectors": 6, "frequency_cm-1": 36, "speed_km_per_s": 4.2, "lifetime_ps": 20, "percent_of_heat": 3.5}, {"branch": 2, "at": "q = (0, 1/5, 1/5)", "equivalent_wavevectors": 6, "frequency_cm-1": 23, "speed_km_per_s": 2.7, "lifetime_ps": 40, "percent_of_heat": 3.0}, {"branch": 2, "at": "q = (1/5, 0, 1/5)", "equivalent_wavevectors": 6, "frequency_cm-1": 22, "speed_km_per_s": 2.7, "lifetime_ps": 39, "percent_of_heat": 3.0}, {"branch": 3, "at": "q = (0, 1/5, 1/5)", "equivalent_wavevectors": 6, "frequency_cm-1": 35, "speed_km_per_s": 4.1, "lifetime_ps": 17, "percent_of_heat": 2.9}], "heat_capacity_weighted_anharmonic_linewidth_percent_of_frequency": 2.7, "cubic_forces_at_classical_thermal_displacements_percent_of_harmonic": 18, "four_phonon_percent_of_heat_carrying_phonons_scattering": 4, "tunnelling_percent_of_conductivity": 12}, "ground_state": {"method": "r²SCAN+rVV10", "program": "dft", "energy_above_hull_meV_per_atom": 0, "magnetic_order": "none"}, "notes_on_the_results": {"notes": ["The conductivity would be 4% higher without four-phonon scattering, and unchanged in the relaxation-time approximation.", "Our own correction for the longest sound waves, which phono3py's mesh samples poorly, gives 14% of the conductivity.", "The grains' walls are taken to scatter every phonon. The conductivity in grains includes 0.24 W/(m K) of tunnelling, which was calculated again with the walls' scattering added to the modes' widths. The values by axis within one grain include tunnelling.", "Tunnelling isn't calculated again for the mean values without four-phonon scattering and with one isotope of each element, but is held at 0.24 W/(m K).", "By the fitted force constants, the lowest optical mode at Γ is 68 cm⁻¹, with 60% of its kinetic energy on Ba, 24% on Y and 16% on S; and the lowest mode of the waves that double the cell, at q = (1/2, 0, 1/2), is 44 cm⁻¹, moving the atoms mostly perpendicular to c, with 58% of its kinetic energy on Ba, 20% on S, 11% on In and 10% on Y. A mode can be low because its atoms are heavy, so these shares needn't show which atom is held most loosely.", "A separate calculation of its harmonic spectrum, by frozen waves, found no imaginary mode at its own wavevectors."]}, "run_times": {"this_property": ["Drawing of randomly displaced supercells: 2 s on 4 vCPUs (AMD EPYC).", "r²SCAN+rVV10 single point, 68 runs: from 10 s (66 atoms, 4 k-points) to 52 s (110 atoms, 2×2×2 k-mesh) on 16 vCPUs (AMD EPYC), summing to 23 min.", "r²SCAN DFPT permittivity and Born charges with their ground state (22 atoms, 3×3×3 k-mesh, further k-points of its own for the field's response): 26 s on 16 vCPUs (AMD EPYC).", "phono3py and FourPhonon, phonon Boltzmann transport with three-phonon scattering and randomly sampled four-phonon processes, after a fit of force constants to given forces (22 atoms, 375 three-phonon q-points): 6.1 min on 16 vCPUs (Intel Xeon).", "Together these used 7.9 vCPU-hours."]}}